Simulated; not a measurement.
{"property": "how strain changes a point defect's energies", "host": "In0.5Ga0.5As ordered in (001) planes", "formula": "InGaAs2", "defect": "Pt on a site of Ga", "symbol": "Pt_Ga", "method": "Plane-wave PAW DFT, in a supercell of 256 sites with one k-point away from Γ, Gaussian smearing of 0.01 eV and no symmetry, at 0 K and without vibrations, dispersion or spin–orbit coupling. Each charge starts from its own lowest site, structure and spin, which a search of many sites, rebonded shapes and random moves had found in r²SCAN and HSE06, without strain. Other low shapes or spins were tried again here, and any that came lower was taken. HSE06 relaxed the atoms to 0.005 eV/Å without strain, and to 0.01 at each strain of the series. DD-r²SCAN and r²SCAN each moved the atoms again, without strain. Each method has its own lattice and elastic constants, and its cutoff's middle is 390 eV in HSE06, 570 eV in DD-r²SCAN and 570 eV in r²SCAN. DD-r²SCAN is a dielectric-dependent global hybrid on r²SCAN, whose 8.0% of exact exchange is the inverse of r²SCAN's optical permittivity. Each relaxed cell was searched for lower electronic states, with an open shell's net spin held. A strained one starts from the unstrained structure and magnetic order, so another form may come lower under strain. Dipoles come from the stress less the perfect supercell's, averaged over the defect's own symmetry. Charged formation energies have Kumagai and Oba's correction, with r²SCAN's static permittivity and its slope in the strain. Their dipoles take the band edge's own slope, in place of the program's estimated offset.", "known_error": "Against measurements, and as a share of their mean size, HSE06 missed the volumes of 12 dopants in Si, Ge, GaAs and diamond by 20% on average, the pressure shifts of 16 levels in Si, Ge, GaAs and InP by 19%, and the traceless dipoles of 6 defects in Si and diamond by 26%, with every clear sign right. Most of those levels' shifts are largely the band's own. No other host was checked, and so no oxide or nitride.", "definitions": "Strain and stress are positive in tension. The conventional cell's a lies along x and its b in the plane of x and y, and tensors are listed as xx, yy, zz, yz, xz and xy. The elastic dipole is minus the formation energy's slope in the strain, with the atoms' chemical potentials fixed. The relaxation volume is that energy's slope in the pressure, where 1 Å³ is 6.24 meV/GPa. It's the crystal's change of volume at a fixed number of sites. An atom's listed neighbours are only its nearest, and may leave out bonds that are over about a tenth longer. This ordered cell's [1 0 0] is zinc blende's [1 1 0]. A charged defect's values depend on where its electrons go, and have the Fermi level tied to the valence band's top unless they name the conduction band. Where a strain splits either edge, dipoles and slopes take its mean, while the series takes the highest valence state and the lowest conduction one. Under biaxial strain the crystal is a film on the named plane with a free face, and under uniaxial stress a bar along the named direction with free sides, both by linear elasticity. Slopes are for the printed orientation under each equivalent plane or direction. The series takes at each sign the one that lowers the energy most, as if the defect could turn. Each charge is oriented and turned by itself, so the difference of two charges' printed slopes needn't be a level's. The values hold only for the printed form and its copies under the host's symmetry. Any form on an unlike site or along an unlike bond wasn't strained, though it can lie close in energy and have slopes of the other sign.", "notes": ["At the charge +1: Another spin lay close in the search, so the spin is uncertain."], "host_crystal": {"space_group": "P-4m2", "a_b_c_Å": {"HSE06": [4.16, 4.16, 5.926], "DD-r²SCAN": [4.145, 4.145, 5.91], "r²SCAN": [4.153, 4.153, 5.922]}, "volume_per_atom_Å3": {"HSE06": 25.64, "DD-r²SCAN": 25.38, "r²SCAN": 25.54}, "bulk_modulus_GPa": {"HSE06": 64, "DD-r²SCAN": 66, "r²SCAN": 64}, "elastic_constants_in_HSE06_GPa": {"C11": 119, "C12": 24, "C13": 47, "C33": 100, "C44": 47, "C66": 25}, "band_gap_eV": {"HSE06": 0.61, "DD-r²SCAN": 0.67, "r²SCAN": 0.3}, "gap_under_pressure_meV_per_GPa": {"HSE06": 103.9, "DD-r²SCAN": 99.6, "r²SCAN": 96.0}, "dipole_to_add_per_unit_charge_for_the_conduction_band_in_HSE06_eV": [5.9, 5.9, 8.3, 0.0, 0.0, 0.0]}, "states": [{"charge": 1, "net_spin_μB": 0, "structure_in_HSE06": {"point_group_within_0.04_Å": "mm2", "in_words": "One Pt has 4 As at 2.41 to 2.46 Å, and lies 0.21 Å from a site of Ga, which in the perfect crystal has 4 neighbours at a mean 2.49 Å.", "nearest_atoms_Å": ["Pt 0.00 0.00 0.00", "As 0.00 -2.20 0.99", "As 0.00 2.20 0.99", "As 1.98 0.00 -1.46", "As -1.98 0.00 -1.46"]}, "Bader_charges_and_volumes_in_HSE06": "Pt -0.37 e and 26.3 Å³; the perfect host's As -0.83 e and 31.3 Å³; the perfect host's Ga +0.83 e and 17.1 Å³; the perfect host's In +0.84 e and 22.9 Å³", "elastic_dipole_eV": {"HSE06": [-4.5, 7.7, -6.1, 0.0, 0.0, 0.0], "DD-r²SCAN": [-4.5, 8.0, -5.9, 0.0, 0.0, 0.0], "r²SCAN": [-4.4, 8.0, -5.5, 0.0, 0.0, 0.0]}, "relaxation_volume_Å3": {"HSE06": -2.1, "DD-r²SCAN": -1.5, "r²SCAN": -1.3}, "relaxation_volume_with_the_Fermi_level_at_the_conduction_band_Å3": {"HSE06": 14.5, "DD-r²SCAN": 14.4, "r²SCAN": 14.1}, "slopes_of_the_formation_energy": {"meV_per_%_of_biaxial_strain": {"(0 0 1)": {"HSE06": -89, "DD-r²SCAN": -92, "r²SCAN": -89}}, "meV_per_%_of_strain_under_uniaxial_stress": {"[1 0 0]": {"HSE06": 18, "DD-r²SCAN": 18, "r²SCAN": 19}, "[0 1 0]": {"HSE06": -106, "DD-r²SCAN": -109, "r²SCAN": -107}}}}, {"charge": 0, "net_spin_μB": 1, "structure_in_HSE06": {"point_group_within_0.04_Å": "mm2", "in_words": "One Pt has 4 As at 2.42 to 2.47 Å, and lies 0.18 Å from a site of Ga, which in the perfect crystal has 4 neighbours at a mean 2.49 Å. The largest moments, in μB, are 0.30 on Pt, 0.11 on As and 0.11 on As.", "nearest_atoms_Å": ["Pt 0.00 0.00 0.00", "As 0.00 2.20 1.02", "As 0.00 -2.20 1.01", "As 2.04 0.00 -1.40", "As -2.04 0.00 -1.40"]}, "Bader_charges_and_volumes_in_HSE06": "Pt -0.36 e and 26.5 Å³", "elastic_dipole_eV": {"HSE06": [-2.2, 4.3, -6.4, 0.0, 0.0, 0.0], "DD-r²SCAN": [-2.0, 4.6, -6.2, 0.0, 0.0, 0.0], "r²SCAN": [-1.9, 4.5, -5.8, 0.0, 0.0, 0.0]}, "relaxation_volume_Å3": {"HSE06": -3.3, "DD-r²SCAN": -2.6, "r²SCAN": -2.4}, "slopes_of_the_formation_energy": {"meV_per_%_of_biaxial_strain": {"(0 0 1)": {"HSE06": -82, "DD-r²SCAN": -85, "r²SCAN": -82}}, "meV_per_%_of_strain_under_uniaxial_stress": {"[1 0 0]": {"HSE06": -7, "DD-r²SCAN": -8, "r²SCAN": -7}, "[0 1 0]": {"HSE06": -73, "DD-r²SCAN": -76, "r²SCAN": -73}}}}, {"charge": -1, "net_spin_μB": 0, "structure_in_HSE06": {"point_group_within_0.04_Å": "-42m", "in_words": "One Pt has 4 As at 2.45 Å, and lies on a site of Ga, which in the perfect crystal has 4 neighbours at a mean 2.49 Å.", "nearest_atoms_Å": ["Pt 0.00 0.00 0.00", "As 0.00 2.15 1.17", "As 2.15 0.00 -1.16", "As -2.15 0.00 -1.16", "As 0.00 -2.15 1.16"]}, "Bader_charges_and_volumes_in_HSE06": "Pt -0.39 e and 26.7 Å³", "elastic_dipole_eV": {"HSE06": [1.0, 1.0, -6.7, 0.0, 0.0, 0.0], "DD-r²SCAN": [1.2, 1.2, -6.4, 0.0, 0.0, 0.0], "r²SCAN": [1.2, 1.2, -6.0, 0.0, 0.0, 0.0]}, "relaxation_volume_Å3": {"HSE06": -3.6, "DD-r²SCAN": -2.9, "r²SCAN": -2.6}, "relaxation_volume_with_the_Fermi_level_at_the_conduction_band_Å3": {"HSE06": -20.2, "DD-r²SCAN": -18.8, "r²SCAN": -18.0}, "slopes_of_the_formation_energy": {"meV_per_%_of_biaxial_strain": {"(0 0 1)": {"HSE06": -83, "DD-r²SCAN": -87, "r²SCAN": -83}}, "meV_per_%_of_strain_under_uniaxial_stress": {"[1 0 0], [0 1 0]": {"HSE06": -41, "DD-r²SCAN": -43, "r²SCAN": -41}}}}], "levels": [{"transition": "(+1/0)", "above_the_valence_band_eV": {"HSE06": 0.12, "DD-r²SCAN": 0.14, "r²SCAN": 0.05}, "growth_of_its_distance_from_the_valence_band_meV_per_GPa": {"HSE06": -7, "DD-r²SCAN": -6, "r²SCAN": -7}, "growth_of_its_distance_from_the_conduction_band_meV_per_GPa": {"HSE06": 111, "DD-r²SCAN": 106, "r²SCAN": 103}}, {"transition": "(0/-1)", "notes": ["In r²SCAN it lies outside the gap."], "above_the_valence_band_eV": {"HSE06": 0.46, "DD-r²SCAN": 0.5, "r²SCAN": 0.36}, "growth_of_its_distance_from_the_valence_band_meV_per_GPa": {"HSE06": -2, "DD-r²SCAN": -2, "r²SCAN": -2}, "growth_of_its_distance_from_the_conduction_band_meV_per_GPa": {"HSE06": 106, "DD-r²SCAN": 101, "r²SCAN": 98}}], "agreement_of_the_methods": "Each of the defect's volumes and slopes has 3 methods. Of the 16 that aren't close to zero, they agree on every sign, and their range is a median 6% of the largest size. They agree on the order of the charges' volumes.", "series_in_HSE06": {"hydrostatic_pressure": {"volume_change_%": [-1.5, 0.0, 1.5], "pressure_GPa": [1.0, 0.0, -0.92], "band_gap_eV": [0.708, 0.608, 0.509], "charge_+1": {"change_in_formation_energy_meV": [-14, 0, 12], "the_same_at_the_conduction_band_meV": [86, 0, -87], "mean_distance_from_Pt_to_its_4_nearest_As_Å": [2.427, 2.435, 2.443]}, "charge_0": {"change_in_formation_energy_meV": [-20, 0, 19], "mean_distance_from_Pt_to_its_4_nearest_As_Å": [2.44, 2.449, 2.457]}, "charge_-1": {"change_in_formation_energy_meV": [-22, 0, 21], "mean_distance_from_Pt_to_its_4_nearest_As_Å": [2.439, 2.448, 2.456]}, "(+1/0)_above_the_valence_band_eV": [0.11, 0.117, 0.124], "(0/-1)_above_the_valence_band_eV": [0.462, 0.464, 0.465]}, "biaxial_strain_on_(0 0 1)": {"strain_%": [-2.0, -1.0, 0.0, 1.0, 2.0], "stress_GPa": [-2.12, -1.02, 0.0, 0.96, 1.85], "volume_change_per_unit_strain": 1.05, "band_gap_eV": [0.675, 0.645, 0.608, 0.566, 0.484], "rise_of_the_valence_top_beyond_its_mean_slope_meV": [7, 2, 0, 1, 41], "what_spin–orbit_coupling_would_add_to_that_rise_meV": [1, 0, 0, 0, -10], "charge_+1": {"change_in_formation_energy_meV": [183, 90, 0, -88, -139], "the_same_at_the_conduction_band_meV": [250, 127, 0, -130, -263], "mean_distance_from_Pt_to_its_4_nearest_As_Å": [2.422, 2.429, 2.435, 2.442, 2.448]}, "charge_0": {"change_in_formation_energy_meV": [171, 84, 0, -80, -155], "mean_distance_from_Pt_to_its_4_nearest_As_Å": [2.436, 2.442, 2.449, 2.455, 2.462]}, "charge_-1": {"change_in_formation_energy_meV": [173, 85, 0, -81, -192], "mean_distance_from_Pt_to_its_4_nearest_As_Å": [2.435, 2.441, 2.448, 2.454, 2.461]}, "(+1/0)_above_the_valence_band_eV": [0.105, 0.11, 0.117, 0.125, 0.101], "(0/-1)_above_the_valence_band_eV": [0.466, 0.465, 0.464, 0.463, 0.427]}, "uniaxial_stress_along_[1 0 0]_unless_another_is_named": {"strain_%": [-1.0, 0.0, 1.0], "stress_GPa": [-0.99, 0.0, 0.95], "volume_change_per_unit_strain": 0.52, "band_gap_eV": [0.587, 0.608, 0.552], "rise_of_the_valence_top_beyond_its_mean_slope_meV": [39, 0, 36], "what_spin–orbit_coupling_would_add_to_that_rise_meV": [-29, 0, -25], "charge_+1": {"direction": ["[1 0 0]", null, "[0 1 0]"], "change_in_formation_energy_meV": [17, 0, -67], "the_same_at_the_conduction_band_meV": [-4, 0, -123], "mean_distance_from_Pt_to_its_4_nearest_As_Å": [2.432, 2.435, 2.439]}, "charge_0": {"direction": ["[1 0 0]", null, "[0 1 0]"], "change_in_formation_energy_meV": [6, 0, -71], "mean_distance_from_Pt_to_its_4_nearest_As_Å": [2.446, 2.449, 2.452]}, "charge_-1": {"change_in_formation_energy_meV": [3, 0, -75], "mean_distance_from_Pt_to_its_4_nearest_As_Å": [2.444, 2.448, 2.451]}, "(+1/0)_above_the_valence_band_eV": [0.105, 0.117, 0.113], "(0/-1)_above_the_valence_band_eV": [0.461, 0.464, 0.46]}}, "run_times": ["r²SCAN relaxation and search for lower states of the perfect supercell, in the DFT code (256 atoms): 407 s on 32 vCPUs (AMD EPYC).", "r²SCAN relaxation, in the DFT code, 2 runs (256 atoms): 348 to 759 s each on 32 vCPUs (AMD EPYC 9755, Intel Xeon 6975P-C).", "HSE06 relaxation and search for lower states of the perfect supercell, in the DFT code (256 atoms): 104 s on one H200.", "HSE06 relaxation, in the DFT code, 2 runs (256 atoms): 31 to 49 s each on one H100.", "HSE06 relaxation and search for lower states, in the DFT code, 3 runs (256 atoms): 123 to 151 s each on one H100.", "HSE06 relaxations and searches for lower states under strain of the perfect supercell, in the DFT code, 4 runs (256 atoms): 194 to 353 s each on one H200.", "HSE06 relaxations and searches for lower states under strain, in the DFT code, 3 runs (256 atoms): 875 to 1,193 s each on one H100.", "DD-r²SCAN relaxation and search for lower states of the perfect supercell, in the DFT code (256 atoms): 181 s on one H200.", "DD-r²SCAN relaxation and search for lower states, in the DFT code, 3 runs (256 atoms): 223 to 323 s each on one H100.", "r²SCAN relaxation and search for lower states, in the DFT code, 3 runs (256 atoms): 1,362 to 1,902 s each on 32 vCPUs (AMD EPYC 9755, Intel Xeon 6975P-C)."]}